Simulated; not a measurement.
{"material": "Cmcm CaPtO₃(010) on P6₃/mmc WS₂(0001)", "family": "junctions of semiconductors and insulators", "design": {"substrate": "WS2", "film": "CaPtO3", "fit": 1}, "method": "One abrupt interface between two stoichiometric slabs in vacuum, at 0 K, with the film strained to the substrate. Indices are on the axes of each space group's standard setting. Each crystal was relaxed beforehand in r²SCAN+rVV10 in VASP. The learned potential PET-MAD ranked its faces and endings, and with D3 chose the arrangement, and but for magnetic metals and some other magnets set the film's thinning and inner displacements and each slab's far face, which DFT holds as they are. r²SCAN+rVV10 in our DFT code (PAW, 480 eV, dipole correction) relaxed up to 6 Å on each side of the interface, and the same atoms of each slab alone, for up to three pairs of endings. The values are those of the pair with the highest work of separation less the cost of its two cuts, which is the potential's less what the bare slabs gain in DFT. Band edges are those of the unstrained bulk crystals in HSE06, plus any spin–orbit shift from r²SCAN in VASP, lined up by the atoms' potentials in each slab's middle, and followed to the interface along any field there.", "check_against_measurements": {"summary": "The valence offsets were compared with published measurements on 103 pairs, whatever face was measured, and the conduction offsets on 40, many of them derived from measured gaps. They were 0.91 and 0.93 eV off (root mean square). Half of the valence offsets were within 0.38 eV, but 19 missed by over 1 eV, and the worst by 3.9 eV. Sorted afterwards, those with a face that is said to be made neutral by a partly filled plane, or with a warning of a field, did no better than predicting no change, and those with a gap of over 6 eV were about 1.2 eV off. The work and the dipole are unchecked. About a fifth of the library was added after this comparison: most of its magnets, ordered alloys and semimetals, every crystal of over 24 atoms, and those with Pr, Nd or a noble gas.", "properties": {"valence offset": {"bar": "missed, with a mean error in a change of 0.92 eV, against a bar of 0.35 and 1.76 for predicting no change", "least_change_taken_as_resolved": "0.95 eV"}, "conduction offset": {"bar": "missed, with a mean error in a change of 0.70 eV, against a bar of 0.35 and 1.42 for predicting no change", "least_change_taken_as_resolved": "0.95 eV"}}}, "known_limit": "Our DFT code often warns that a k-mesh, which is shifted off Γ, lacks the crystal's symmetry. For 107 bulk crystals with that warning, the HSE06 gaps were within 0.1 eV of VASP's. Its effect on the slabs is untested.", "warnings": ["Nothing tests how far the two crystals would react in time, or whether this interface could be grown. Other faces, endings or oxygen contents can give very different values."], "caution": "Some of these results are doubtful; see the notes after them.", "substrate": {"formula": "WS2", "space_group": "P6_3/mmc", "lattice_lengths_A": [3.167, 3.167, 12.419], "face": "(0001)", "cells_in_the_ending": 1, "outer_planes_before_relaxing": "S, W at 1.6 Å", "on_the_relaxed_bare_face": "each element's outermost atom lies at a depth of 0.0 Å for S and 1.6 Å for W", "hse06_gap_eV": 1.5, "r2scan_rvv10_gap_without_spin_orbit_coupling_eV": 1.11, "spin_orbit_coupling_included": true, "bare_ionisation_energy_eV": 5.46, "bare_electron_affinity_eV": 3.95}, "film": {"formula": "CaPtO3", "space_group": "Cmcm", "lattice_lengths_A": [3.142, 9.849, 7.357], "face": "(010)", "cells_in_the_ending": 1, "outer_planes_before_relaxing": "Ca, O₂ at 1.2 Å, O at 1.7 Å, Pt₂ at 2.5 Å (the cut goes through a plane of Ca₂, and leaves it partly filled, with Ca)", "on_the_relaxed_bare_face": "each element's outermost atom lies at a depth of 0.0 Å for Ca, 0.8 Å for O and 2.1 Å for Pt", "note": "The lattice lengths are the unstrained crystal's, and the bare levels the strained film's.", "hse06_gap_eV": 3.11, "r2scan_rvv10_gap_without_spin_orbit_coupling_eV": 1.64, "spin_orbit_coupling_included": true, "bare_ionisation_energy_eV": 2.76, "bare_electron_affinity_eV": -0.35}, "fit": "3 cells of CaPtO₃(010) on 8 of WS₂(0001), with [100] along [11-20], in 69.5 Å² and 246 atoms; the film is strained by +0.8% and −0.6% in the plane and +0.0% along its normal", "values": {"valence_offset_eV": 0.13, "conduction_offset_eV": 1.73, "work_of_separation_J_per_m2": 0.64, "shortest_distance_across_A": 2.81, "interface_dipole_eV": -2.57, "alignment": "between types I and II, as the two valence edges are nearly level"}, "standard_errors": {}, "definitions": {"valence_offset_eV": "The film's valence edge less the substrate's.", "conduction_offset_eV": "The film's conduction edge less the substrate's.", "work_of_separation_J_per_m2": "The energy to part the interface into two relaxed slabs, with the film still strained.", "shortest_distance_across_A": "The shortest distance between an atom of the substrate and one of the film.", "interface_dipole_eV": "How far joining raises the film's levels against the substrate's, from where a common vacuum level puts them."}, "search": ["the learned potential PET-MAD, with D3's dispersion, relaxed 32 placings of 3 pairs of endings, and has a work of separation of 1.07 J/m² for this one", "WS₂ ends, before relaxing and in one cell of its face, in S, W at 1.6 Å", "CaPtO₃ ends, before relaxing and in one cell of its face, in Ca, O₂ at 1.2 Å, O at 1.7 Å, Pt₂ at 2.5 Å (the cut goes through a plane of Ca₂, and leaves it partly filled, with Ca)"], "other_endings": ["in the same DFT with CaPtO₃ ending in Ca, O₂ at 1.2 Å, O at 1.6 Å, Pt₂ at 2.5 Å (the cut goes through a plane of Ca₂, and leaves it partly filled, with Ca), which ranks 0.12 J/m² behind: valence offset −0.34 eV, conduction offset +1.27 eV, dipole −2.16 eV and work of separation 0.65 J/m², with a bare ionisation energy of 3.63 eV for CaPtO₃ and Ca–S nearest across (its joined cell's furthest atom, of Ca, moved 0.58 Å; less sure, for a field in a slab, next to no gap in the joined cell and states deep in a bare slab's gap)", "in the same DFT with CaPtO₃ ending in O, Pt at 1.3 Å, O at 2.1 Å, O at 2.5 Å (the cut goes through a plane of O₂, and leaves it partly filled, with O), which ranks 0.48 J/m² behind: valence offset −2.19 eV, conduction offset −0.59 eV, dipole +1.33 eV and work of separation 0.22 J/m², with a bare ionisation energy of 8.98 eV for CaPtO₃ and O–S nearest across (its joined cell's furthest atom, of O, moved 0.29 Å; less sure, for states deep in a bare slab's gap)"], "bonding": "shortest distance across 2.81 Å (Ca–S, the film's atom first); contacts within 1.17 times their covalent radii and 0.7 Å of both atoms' shortest: Ca–S 10.1 per nm² at 2.81–3.22 Å", "structure": {"cell_A": [[3.167, 0.0, 0.0], [0.0, 21.944, 0.0], [0.0, 0.0, 61.44]], "symbols": "S W S S W S S W S S W S S W S S W S S W S S W S S W S S W S S W S S W S S W S S W S S W S S W S S W S S W S S W S S W S S W S S W S S W S S W S S W S S W S S W S S W S S W S S W S S W S S W S Ca O O O Pt Pt O O O Ca Ca O O O Pt Pt O O O Ca Ca O O O Pt Pt O O O Ca Ca O O O Pt Pt O O O Ca Ca O O O Pt Pt O O O Ca Ca O O O Pt Pt O O O Ca Ca O O O Pt Pt O O O Ca Ca O O O Pt Pt O O O Ca Ca O O O Pt Pt O O O Ca Ca O O O Pt Pt O O O Ca Ca O O O Pt Pt O O O Ca Ca O O O Pt Pt O O O Ca Ca O O O Pt Pt O O O Ca Ca O O O Pt Pt O O O Ca Ca O O O Pt Pt O O O Ca", "substrate_atoms": 96, "positions_from_the_learned_potential_A": [[1.58, 0.91, 6.62], [3.17, 1.83, 8.19], [1.58, 0.91, 9.75], [-0.0, 1.83, 12.8], [1.58, 0.91, 14.36], [-0.0, 1.83, 15.92], [1.58, 0.91, 19.01], [-0.0, 1.83, 20.57], [1.58, 0.91, 22.13], [3.13, 1.8, 25.23], [1.54, 0.88, 26.8], [3.12, 1.82, 28.35], [0.0, 3.66, 6.62], [1.58, 4.57, 8.19], [0.0, 3.66, 9.75], [1.58, 4.57, 12.8], [3.17, 3.66, 14.36], [1.58, 4.57, 15.92], [3.17, 3.66, 19.01], [1.58, 4.57, 20.57], [3.17, 3.66, 22.13], [1.57, 4.54, 25.21], [3.15, 3.64, 26.77], [1.57, 4.58, 28.33], [1.58, 6.4, 6.62], [3.17, 7.31, 8.19], [1.58, 6.4, 9.75], [-0.0, 7.31, 12.8], [1.58, 6.4, 14.36], [-0.0, 7.31, 15.92], [1.58, 6.4, 19.01], [-0.0, 7.31, 20.57], [1.58, 6.4, 22.13], [0.0, 7.26, 25.15], [1.58, 6.39, 26.75], [0.01, 7.33, 28.3], [0.0, 9.14, 6.62], [1.58, 10.06, 8.19], [0.0, 9.14, 9.75], [1.58, 10.06, 12.8], [3.17, 9.14, 14.36], [1.58, 10.06, 15.92], [3.17, 9.14, 19.01], [1.58, 10.06, 20.57], [3.17, 9.14, 22.13], [1.6, 10.05, 25.11], [0.02, 9.11, 26.67], [1.62, 10.05, 28.18], [1.58, 11.89, 6.62], [3.17, 12.8, 8.19], [1.58, 11.89, 9.75], [-0.0, 12.8, 12.8], [1.58, 11.89, 14.36], [-0.0, 12.8, 15.92], [1.58, 11.89, 19.01], [-0.0, 12.8, 20.57], [1.58, 11.89, 22.13], [0.0, 12.82, 25.13], [1.59, 11.9, 26.68], [0.0, 12.77, 28.28], [0.0, 14.63, 6.62], [1.58, 15.54, 8.19], [0.0, 14.63, 9.75], [1.58, 15.54, 12.8], [3.17, 14.63, 14.36], [1.58, 15.54, 15.92], [3.17, 14.63, 19.01], [1.58, 15.54, 20.57], [3.17, 14.63, 22.13], [1.57, 15.56, 25.2], [3.16, 14.61, 26.75], [1.57, 15.5, 28.32], [1.58, 17.37, 6.62], [3.17, 18.29, 8.19], [1.58, 17.37, 9.75], [3.17, 18.29, 12.8], [1.58, 17.37, 14.36], [3.17, 18.29, 15.92], [1.58, 17.37, 19.01], [3.17, 18.29, 20.57], [1.58, 17.37, 22.13], [3.13, 18.29, 25.24], [1.55, 17.35, 26.78], [3.12, 18.27, 28.36], [0.0, 20.11, 6.62], [1.58, 21.03, 8.19], [0.0, 20.12, 9.75], [1.58, 21.03, 12.8], [3.17, 20.12, 14.36], [1.58, 21.03, 15.92], [3.17, 20.12, 19.01], [1.58, 21.03, 20.57], [3.17, 20.12, 22.13], [1.54, 21.01, 25.24], [3.13, 20.12, 26.81], [1.54, 21.02, 28.39], [1.25, 13.62, 54.82], [1.25, 8.41, 53.97], [1.25, 11.51, 53.97], [2.83, 13.62, 53.44], [2.84, 11.74, 52.7], [2.84, 15.49, 52.7], [2.84, 9.96, 51.88], [1.26, 15.15, 51.43], [1.25, 12.08, 51.43], [2.84, 13.62, 50.26], [1.25, 9.96, 50.22], [2.84, 8.45, 49.04], [2.84, 11.47, 49.05], [1.25, 13.62, 48.6], [1.25, 11.79, 47.78], [1.25, 15.45, 47.78], [1.25, 9.96, 46.95], [2.84, 15.12, 46.51], [2.84, 12.11, 46.51], [1.25, 13.62, 45.33], [2.84, 9.96, 45.3], [1.25, 8.45, 44.12], [1.25, 11.47, 44.12], [2.84, 13.62, 43.68], [2.84, 11.79, 42.85], [2.84, 15.45, 42.85], [2.84, 9.96, 42.03], [1.25, 15.12, 41.59], [1.25, 12.11, 41.59], [2.84, 13.62, 40.4], [1.25, 9.96, 40.38], [2.84, 8.45, 39.2], [2.84, 11.47, 39.2], [1.25, 13.62, 38.76], [1.25, 11.79, 37.93], [1.25, 15.45, 37.93], [1.25, 9.96, 37.1], [2.84, 15.12, 36.66], [2.84, 12.11, 36.66], [1.25, 13.63, 35.47], [2.83, 9.96, 35.44], [1.22, 8.42, 34.32], [1.22, 11.5, 34.31], [2.83, 13.63, 33.82], [2.8, 11.84, 33.03], [2.85, 15.42, 32.99], [2.71, 9.95, 32.32], [1.27, 15.16, 31.76], [1.21, 12.07, 31.78], [1.12, 9.94, 30.9], [1.25, 6.3, 54.82], [1.25, 1.1, 53.97], [1.25, 4.19, 53.97], [2.83, 6.3, 53.44], [2.84, 4.43, 52.7], [2.84, 8.18, 52.7], [2.84, 2.65, 51.88], [1.26, 7.84, 51.43], [1.25, 4.77, 51.43], [2.84, 6.3, 50.26], [1.25, 2.64, 50.22], [2.84, 1.14, 49.04], [2.84, 4.15, 49.05], [1.25, 6.3, 48.6], [1.25, 4.47, 47.78], [1.25, 8.13, 47.78], [1.25, 2.64, 46.95], [2.84, 7.81, 46.51], [2.84, 4.8, 46.51], [1.25, 6.3, 45.33], [2.84, 2.64, 45.3], [1.25, 1.14, 44.12], [1.25, 4.15, 44.12], [2.84, 6.3, 43.68], [2.84, 4.47, 42.85], [2.84, 8.13, 42.85], [2.84, 2.64, 42.03], [1.25, 7.81, 41.59], [1.25, 4.8, 41.59], [2.84, 6.3, 40.4], [1.25, 2.64, 40.38], [2.84, 1.14, 39.2], [2.84, 4.15, 39.2], [1.25, 6.3, 38.76], [1.25, 4.47, 37.93], [1.25, 8.13, 37.93], [1.25, 2.64, 37.1], [2.84, 7.81, 36.66], [2.84, 4.8, 36.66], [1.25, 6.29, 35.48], [2.84, 2.64, 35.43], [1.28, 1.12, 34.27], [1.27, 4.15, 34.29], [2.83, 6.29, 33.84], [2.85, 4.5, 33.01], [2.8, 8.08, 33.04], [2.9, 2.65, 32.23], [1.21, 7.82, 31.8], [1.27, 4.78, 31.77], [1.32, 2.69, 30.78], [1.25, 20.93, 54.82], [1.25, 15.73, 53.97], [1.25, 18.82, 53.97], [2.83, 20.93, 53.44], [2.84, 19.06, 52.7], [2.84, 0.86, 52.7], [2.84, 17.27, 51.88], [1.26, 0.52, 51.43], [1.25, 19.4, 51.43], [2.84, 20.93, 50.26], [1.25, 17.27, 50.22], [2.84, 15.77, 49.04], [2.84, 18.78, 49.05], [1.25, 20.93, 48.6], [1.25, 19.1, 47.78], [1.25, 0.82, 47.78], [1.25, 17.27, 46.95], [2.84, 0.49, 46.51], [2.84, 19.43, 46.51], [1.25, 20.93, 45.33], [2.84, 17.27, 45.3], [1.25, 15.77, 44.12], [1.25, 18.78, 44.12], [2.84, 20.93, 43.68], [2.84, 19.1, 42.85], [2.84, 0.82, 42.85], [2.84, 17.27, 42.03], [1.25, 0.49, 41.59], [1.25, 19.43, 41.59], [2.84, 20.93, 40.4], [1.25, 17.27, 40.38], [2.84, 15.77, 39.2], [2.84, 18.78, 39.2], [1.25, 20.93, 38.76], [1.25, 19.1, 37.93], [1.25, 0.82, 37.93], [1.25, 17.27, 37.1], [2.84, 0.49, 36.66], [2.84, 19.43, 36.66], [1.27, 20.93, 35.44], [2.84, 17.28, 35.42], [1.27, 15.77, 34.28], [1.29, 18.8, 34.27], [2.86, 20.93, 33.78], [2.87, 19.14, 32.97], [2.87, 0.79, 32.98], [2.89, 17.28, 32.22], [1.29, 0.55, 31.74], [1.29, 19.38, 31.73], [1.32, 17.26, 30.77]], "relaxed_positions_A": [[1.58, 0.91, 6.62], [3.17, 1.83, 8.19], [1.58, 0.91, 9.75], [0.0, 1.83, 12.8], [1.58, 0.91, 14.36], [0.0, 1.83, 15.92], [1.58, 0.91, 19.01], [0.0, 1.83, 20.57], [1.58, 0.91, 22.13], [3.13, 1.79, 25.24], [1.54, 0.89, 26.82], [3.12, 1.83, 28.37], [0.0, 3.66, 6.62], [1.58, 4.57, 8.19], [0.0, 3.66, 9.75], [1.58, 4.57, 12.8], [3.17, 3.66, 14.36], [1.58, 4.57, 15.92], [3.17, 3.66, 19.01], [1.58, 4.57, 20.57], [3.17, 3.66, 22.13], [1.57, 4.54, 25.21], [3.15, 3.64, 26.78], [1.57, 4.58, 28.34], [1.58, 6.4, 6.62], [3.17, 7.31, 8.19], [1.58, 6.4, 9.75], [0.0, 7.31, 12.8], [1.58, 6.4, 14.36], [0.0, 7.31, 15.92], [1.58, 6.4, 19.01], [0.0, 7.31, 20.57], [1.58, 6.4, 22.13], [-0.0, 7.27, 25.15], [1.58, 6.4, 26.75], [-0.0, 7.33, 28.31], [0.0, 9.14, 6.62], [1.58, 10.06, 8.19], [0.0, 9.14, 9.75], [1.58, 10.06, 12.8], [3.17, 9.14, 14.36], [1.58, 10.06, 15.92], [3.17, 9.14, 19.01], [1.58, 10.06, 20.57], [3.17, 9.14, 22.13], [1.59, 10.05, 25.12], [0.01, 9.11, 26.67], [1.61, 10.05, 28.2], [1.58, 11.89, 6.62], [3.17, 12.8, 8.19], [1.58, 11.89, 9.75], [0.0, 12.8, 12.8], [1.58, 11.89, 14.36], [0.0, 12.8, 15.92], [1.58, 11.89, 19.01], [0.0, 12.8, 20.57], [1.58, 11.89, 22.13], [-0.01, 12.83, 25.15], [1.58, 11.9, 26.69], [-0.01, 12.76, 28.3], [0.0, 14.63, 6.62], [1.58, 15.54, 8.19], [0.0, 14.63, 9.75], [1.58, 15.54, 12.8], [3.17, 14.63, 14.36], [1.58, 15.54, 15.92], [3.17, 14.63, 19.01], [1.58, 15.54, 20.57], [3.17, 14.63, 22.13], [1.56, 15.56, 25.2], [3.15, 14.62, 26.76], [1.57, 15.5, 28.35], [1.58, 17.37, 6.62], [3.17, 18.29, 8.19], [1.58, 17.37, 9.75], [3.17, 18.29, 12.8], [1.58, 17.37, 14.36], [3.17, 18.29, 15.92], [1.58, 17.37, 19.01], [3.17, 18.29, 20.57], [1.58, 17.37, 22.13], [3.13, 18.29, 25.25], [1.55, 17.35, 26.8], [3.12, 18.27, 28.38], [0.0, 20.11, 6.62], [1.58, 21.03, 8.19], [0.0, 20.12, 9.75], [1.58, 21.03, 12.8], [3.17, 20.12, 14.36], [1.58, 21.03, 15.92], [3.17, 20.12, 19.01], [1.58, 21.03, 20.57], [3.17, 20.12, 22.13], [1.55, 21.01, 25.26], [3.13, 20.12, 26.84], [1.55, 21.02, 28.42], [1.26, 13.62, 54.83], [1.26, 8.41, 53.98], [1.26, 11.51, 53.98], [2.84, 13.62, 53.45], [2.85, 11.74, 52.71], [2.85, 15.5, 52.71], [2.84, 9.96, 51.89], [1.26, 15.16, 51.44], [1.26, 12.08, 51.44], [2.85, 13.62, 50.27], [1.26, 9.96, 50.23], [2.85, 8.46, 49.05], [2.84, 11.47, 49.05], [1.26, 13.62, 48.61], [1.26, 11.79, 47.79], [1.26, 15.45, 47.79], [1.26, 9.96, 46.96], [2.85, 15.13, 46.52], [2.84, 12.11, 46.52], [1.26, 13.62, 45.34], [2.85, 9.96, 45.31], [1.26, 8.46, 44.13], [1.26, 11.47, 44.13], [2.85, 13.62, 43.69], [2.84, 11.79, 42.86], [2.85, 15.45, 42.86], [2.85, 9.96, 42.04], [1.26, 15.13, 41.6], [1.26, 12.11, 41.6], [2.85, 13.62, 40.41], [1.26, 9.96, 40.39], [2.85, 8.46, 39.21], [2.84, 11.47, 39.21], [1.26, 13.62, 38.77], [1.26, 11.79, 37.94], [1.26, 15.45, 37.94], [1.26, 9.96, 37.11], [2.85, 15.13, 36.67], [2.84, 12.11, 36.67], [1.26, 13.63, 35.51], [2.84, 9.96, 35.46], [1.23, 8.43, 34.34], [1.23, 11.5, 34.33], [2.84, 13.64, 33.85], [2.81, 11.84, 33.06], [2.86, 15.42, 33.03], [2.76, 9.96, 32.37], [1.27, 15.15, 31.78], [1.23, 12.08, 31.81], [1.17, 9.95, 30.98], [1.26, 6.31, 54.83], [1.26, 1.1, 53.98], [1.26, 4.2, 53.98], [2.84, 6.3, 53.45], [2.85, 4.43, 52.71], [2.85, 8.18, 52.71], [2.84, 2.65, 51.89], [1.26, 7.84, 51.44], [1.26, 4.77, 51.44], [2.85, 6.3, 50.27], [1.26, 2.65, 50.23], [2.85, 1.14, 49.05], [2.84, 4.15, 49.05], [1.26, 6.3, 48.61], [1.26, 4.48, 47.79], [1.26, 8.13, 47.79], [1.26, 2.65, 46.96], [2.85, 7.81, 46.52], [2.84, 4.8, 46.52], [1.26, 6.31, 45.34], [2.85, 2.65, 45.31], [1.26, 1.14, 44.13], [1.26, 4.15, 44.13], [2.85, 6.3, 43.69], [2.84, 4.48, 42.86], [2.85, 8.13, 42.86], [2.85, 2.65, 42.04], [1.26, 7.81, 41.6], [1.26, 4.8, 41.6], [2.85, 6.31, 40.41], [1.26, 2.65, 40.39], [2.85, 1.14, 39.21], [2.84, 4.15, 39.21], [1.26, 6.3, 38.77], [1.26, 4.48, 37.94], [1.26, 8.13, 37.94], [1.26, 2.65, 37.11], [2.85, 7.81, 36.67], [2.84, 4.8, 36.67], [1.26, 6.29, 35.52], [2.85, 2.64, 35.45], [1.28, 1.12, 34.29], [1.27, 4.15, 34.31], [2.84, 6.29, 33.87], [2.86, 4.51, 33.04], [2.81, 8.08, 33.07], [2.89, 2.65, 32.28], [1.23, 7.83, 31.82], [1.27, 4.78, 31.8], [1.32, 2.68, 30.87], [1.26, 20.94, 54.83], [1.26, 15.73, 53.98], [1.26, 18.83, 53.98], [2.84, 20.93, 53.45], [2.85, 19.06, 52.71], [2.85, 0.87, 52.71], [2.84, 17.28, 51.89], [1.26, 0.53, 51.44], [1.26, 19.4, 51.44], [2.85, 20.93, 50.27], [1.26, 17.28, 50.23], [2.85, 15.77, 49.05], [2.84, 18.78, 49.05], [1.26, 20.93, 48.61], [1.26, 19.11, 47.79], [1.26, 0.82, 47.79], [1.26, 17.28, 46.96], [2.85, 0.5, 46.52], [2.84, 19.43, 46.52], [1.26, 20.93, 45.34], [2.85, 17.28, 45.31], [1.26, 15.77, 44.13], [1.26, 18.78, 44.13], [2.85, 20.93, 43.69], [2.84, 19.11, 42.86], [2.85, 0.82, 42.86], [2.85, 17.28, 42.04], [1.26, 0.5, 41.6], [1.26, 19.43, 41.6], [2.85, 20.93, 40.41], [1.26, 17.28, 40.39], [2.85, 15.77, 39.21], [2.84, 18.78, 39.21], [1.26, 20.93, 38.77], [1.26, 19.11, 37.94], [1.26, 0.82, 37.94], [1.26, 17.28, 37.11], [2.85, 0.5, 36.67], [2.84, 19.43, 36.67], [1.27, 20.93, 35.48], [2.85, 17.28, 35.45], [1.27, 15.77, 34.3], [1.28, 18.8, 34.28], [2.86, 20.93, 33.82], [2.87, 19.15, 33.0], [2.87, 0.78, 33.01], [2.89, 17.28, 32.27], [1.29, 0.55, 31.76], [1.29, 19.39, 31.75], [1.32, 17.26, 30.85]], "largest_force_eV_per_A": 0.009}, "notes_on_the_results": {"warnings": ["Alone, the slab of CaPtO₃ has states deep in its gap, as a face that isn't fully reconstructed does. Its bare levels, the dipole and the work may therefore be far from a real surface's, and so may the line-up where the crystals hardly bond.", "The joined cell has next to no gap in r²SCAN, so the offsets depend on how the states there are filled."]}, "run_times": ["structure search with the learned potential PET-MAD and D3 (246 atoms): 406 s on 16 vCPUs (Intel Xeon).", "r²SCAN+rVV10 potentials and edges of a bulk crystal in our DFT code, 2 runs (6 to 10 atoms): 5 to 7 s each on 16 vCPUs (AMD EPYC).", "HSE06 band edges of a bulk crystal in our DFT code, 2 runs (6 to 10 atoms): 6 to 10 s each on 16 vCPUs (AMD EPYC).", "r²SCAN+rVV10 relaxation of a slab in our DFT code, 3 runs (246 atoms): 1,322 to 1,706 s each on 60 vCPUs (Intel Xeon).", "r²SCAN+rVV10 single point of a slab in our DFT code, 3 runs (246 atoms): 594 to 743 s each on 60 vCPUs (AMD EPYC, Intel Xeon).", "r²SCAN+rVV10 relaxation of a slab in our DFT code, 4 runs (96 to 150 atoms): 129 to 738 s each on 16 vCPUs (Intel Xeon).", "r²SCAN+rVV10 single point of a slab in our DFT code, 4 runs (96 to 150 atoms): 69 to 290 s each on 16 vCPUs (AMD EPYC, Intel Xeon)."]}